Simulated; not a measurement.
{"series": "Reactions with GeH4 in the gas: exchange of ligands, by its Ge–H, at a precursor's F", "what_changes": "the precursor, which may be a fragment of one or the product of its earlier exchanges, and may never have been made", "about": "These values are gathered from the members' own records, and the series may have further members that aren't given here. A pair of members is compared in the methods that have both. The methods disagree on it if two put it in opposite orders, each by more than any stated margin, and it's otherwise too close to tell if one is within that margin. Signs are counted likewise. A percentage is null where the mean size is within the margin. Agreement between methods doesn't show that they're right.", "quantities": [{"quantity": "the reaction's enthalpy at 298 K, in kJ/mol", "methods_and_checks": ["Single points in def2-TZVPD in PySCF, on ωB97X-D3(BJ) structures (or in a few cases ωB97X-V's) that the learned potential OrbMol-v2 proposed, with harmonic thermal terms. Each is one reaction of free molecules in the gas, which was listed by rule, and the pair may react faster in another way. Against measurements on small molecules, ωB97M-V missed three of our five marks. Its reaction enthalpies are off by 7 kJ/mol on average (8%) in 27 cases with no transition metal, which passed, and by 20 (24%) in 14 with one, which missed. Its 16 rates of abstraction are off threefold on average, which passed. Its 12 other rates are off twentyfold, and their changes between like cases by 106%, which missed. The worst are its only two of transition metals: Ti(NMe2)4 with NH3 is ten million times too slow, for no known reason, and Fe(CO)4 with H2, which changes spin, 20,000 times too fast. Its 20 activation energies are off by 7 kJ/mol (42%), which missed. In that order CCSD(T), which lacks that Ti case, is off by 6%, 16%, elevenfold, eightfold and 21%. Four more cases have no calculated rate. Nearly all the rates are of silanes and germanes, and none is of Mo, W, Ru, Rh or Ir, nor of an exchange between centres, a silylation, an addition to an oxo or a transfer of O."], "members": [{"member": "AlF3 + GeH4 → AlHF2 + GeH3F", "ωB97M-V": 108.7, "PW6B95-D3(BJ)": 108.7, "PBE0-D3(BJ)": 110.1, "r²SCAN-D4": 114.9}, {"member": "GaF3 + GeH4 → GaHF2 + GeH3F", "ωB97M-V": -3.9, "PW6B95-D3(BJ)": -3.1, "PBE0-D3(BJ)": -0.2, "r²SCAN-D4": 0.9}, {"member": "HfF4 + GeH4 → HfHF3 + GeH3F", "ωB97M-V": 158.0, "PW6B95-D3(BJ)": 159.4, "PBE0-D3(BJ)": 161.8, "r²SCAN-D4": 167.6}, {"member": "InF3 + GeH4 → InHF2 + GeH3F", "ωB97M-V": -40.4, "PW6B95-D3(BJ)": -40.3, "PBE0-D3(BJ)": -38.2, "r²SCAN-D4": -36.5}, {"member": "IrF6 + GeH4 → IrHF5 + GeH3F (IrF6 as a quartet) (IrHF5 as a quartet)", "note": "Its own record has doubts.", "ωB97M-V": -70.2, "PW6B95-D3(BJ)": -66.0, "PBE0-D3(BJ)": -61.4, "r²SCAN-D4": -46.7}, {"member": "MoF6 + GeH4 → MoHF5 + GeH3F", "ωB97M-V": 57.6, "PW6B95-D3(BJ)": 59.5, "PBE0-D3(BJ)": 65.0, "r²SCAN-D4": 87.5}, {"member": "NbF5 + GeH4 → NbHF4 + GeH3F", "ωB97M-V": 104.6, "PW6B95-D3(BJ)": 104.7, "PBE0-D3(BJ)": 108.5, "r²SCAN-D4": 119.6}, {"member": "PtF6 + GeH4 → PtHF5 + GeH3F (PtF6 as a triplet) (PtHF5 as a triplet)", "note": "Its own record has doubts.", "ωB97M-V": -164.4, "PW6B95-D3(BJ)": -156.0, "PBE0-D3(BJ)": -148.8, "r²SCAN-D4": -126.2}, {"member": "RhF6 + GeH4 → RhHF5 + GeH3F (RhF6 as a quartet) (RhHF5 as a quartet)", "note": "Its own record has doubts.", "ωB97M-V": -127.3, "PW6B95-D3(BJ)": -114.8, "PBE0-D3(BJ)": -106.0, "r²SCAN-D4": -71.5}, {"member": "RuF5 + GeH4 → RuHF4 + GeH3F (RuF5 as a quartet) (RuHF4 as a quartet)", "note": "Its own record has doubts.", "ωB97M-V": -147.9, "PW6B95-D3(BJ)": -140.7, "PBE0-D3(BJ)": -135.4, "r²SCAN-D4": -114.0}, {"member": "RuOF4 + GeH4 → RuH(O)F3 + GeH3F", "note": "Its own record has doubts.", "ωB97M-V": -95.5, "PW6B95-D3(BJ)": -89.5, "PBE0-D3(BJ)": -85.0, "r²SCAN-D4": -64.5}, {"member": "SiF4 + GeH4 → SiHF3 + GeH3F", "ωB97M-V": 89.1, "PW6B95-D3(BJ)": 87.3, "PBE0-D3(BJ)": 88.8, "r²SCAN-D4": 93.8}, {"member": "TaF5 + GeH4 → TaHF4 + GeH3F", "ωB97M-V": 115.9, "PW6B95-D3(BJ)": 115.5, "PBE0-D3(BJ)": 118.2, "r²SCAN-D4": 127.1}, {"member": "TiF4 + GeH4 → TiHF3 + GeH3F", "ωB97M-V": 136.2, "PW6B95-D3(BJ)": 140.7, "PBE0-D3(BJ)": 146.6, "r²SCAN-D4": 157.5}, {"member": "WF6 + GeH4 → WHF5 + GeH3F", "ωB97M-V": 115.6, "PW6B95-D3(BJ)": 116.2, "PBE0-D3(BJ)": 119.8, "r²SCAN-D4": 132.8}, {"member": "WOF4 + GeH4 → WH(O)F3 + GeH3F", "ωB97M-V": 76.9, "PW6B95-D3(BJ)": 78.3, "PBE0-D3(BJ)": 81.1, "r²SCAN-D4": 92.7}, {"member": "ZrF4 + GeH4 → ZrHF3 + GeH3F", "ωB97M-V": 163.7, "PW6B95-D3(BJ)": 165.2, "PBE0-D3(BJ)": 168.0, "r²SCAN-D4": 173.5}], "agreement": {"margin": 4.0, "all methods": {"on_each_member's_sign": {"agree": 16, "disagree": 0, "too_close_to_tell": 1}, "on_each_pair's_order": {"agree": 133, "disagree": 1, "too_close_to_tell": 2}}, "PW6B95-D3(BJ) against ωB97M-V": {"on_each_member's_sign": {"agree": 16, "disagree": 0, "too_close_to_tell": 1}, "on_each_pair's_order": {"agree": 134, "disagree": 0, "too_close_to_tell": 2}, "mean_difference": 2.85, "mean_absolute_difference_as_percent_of_the_mean_size": 3.0, "mean_absolute_difference_in_changes_between_members_as_percent_of_their_mean_size": 3.2}, "PBE0-D3(BJ) against ωB97M-V": {"on_each_member's_sign": {"agree": 16, "disagree": 0, "too_close_to_tell": 1}, "on_each_pair's_order": {"agree": 134, "disagree": 0, "too_close_to_tell": 2}, "mean_difference": 6.84, "mean_absolute_difference_as_percent_of_the_mean_size": 6.6, "mean_absolute_difference_in_changes_between_members_as_percent_of_their_mean_size": 4.8}, "r²SCAN-D4 against ωB97M-V": {"on_each_member's_sign": {"agree": 16, "disagree": 0, "too_close_to_tell": 1}, "on_each_pair's_order": {"agree": 133, "disagree": 1, "too_close_to_tell": 2}, "mean_difference": 19.5, "mean_absolute_difference_as_percent_of_the_mean_size": 18.7, "mean_absolute_difference_in_changes_between_members_as_percent_of_their_mean_size": 12.4}}}, {"quantity": "the enthalpy of the fastest path's highest saddle over the free reactants at 298 K, in kJ/mol", "methods_and_checks": ["Single points in def2-TZVPD in PySCF, on ωB97X-D3(BJ) structures (or in a few cases ωB97X-V's) that the learned potential OrbMol-v2 proposed, with harmonic thermal terms. Each is one reaction of free molecules in the gas, which was listed by rule, and the pair may react faster in another way. Against measurements on small molecules, ωB97M-V missed three of our five marks. Its reaction enthalpies are off by 7 kJ/mol on average (8%) in 27 cases with no transition metal, which passed, and by 20 (24%) in 14 with one, which missed. Its 16 rates of abstraction are off threefold on average, which passed. Its 12 other rates are off twentyfold, and their changes between like cases by 106%, which missed. The worst are its only two of transition metals: Ti(NMe2)4 with NH3 is ten million times too slow, for no known reason, and Fe(CO)4 with H2, which changes spin, 20,000 times too fast. Its 20 activation energies are off by 7 kJ/mol (42%), which missed. In that order CCSD(T), which lacks that Ti case, is off by 6%, 16%, elevenfold, eightfold and 21%. Four more cases have no calculated rate. Nearly all the rates are of silanes and germanes, and none is of Mo, W, Ru, Rh or Ir, nor of an exchange between centres, a silylation, an addition to an oxo or a transfer of O."], "members": [{"member": "GaF3 + GeH4 → GaHF2 + GeH3F", "ωB97M-V": 22.4, "PW6B95-D3(BJ)": 20.1, "PBE0-D3(BJ)": 20.5, "r²SCAN-D4": 15.4}, {"member": "InF3 + GeH4 → InHF2 + GeH3F", "ωB97M-V": 9.4, "PW6B95-D3(BJ)": 7.0, "PBE0-D3(BJ)": 7.5, "r²SCAN-D4": 4.3}, {"member": "MoF6 + GeH4 → MoHF5 + GeH3F", "ωB97M-V": 111.0, "PW6B95-D3(BJ)": 102.7, "PBE0-D3(BJ)": 110.9, "r²SCAN-D4": 112.4}, {"member": "NbF5 + GeH4 → NbHF4 + GeH3F", "ωB97M-V": 99.4, "PW6B95-D3(BJ)": 97.3, "PBE0-D3(BJ)": 101.1, "r²SCAN-D4": 100.5}, {"member": "RuF5 + GeH4 → RuHF4 + GeH3F (RuF5 as a quartet) (RuHF4 as a quartet)", "note": "Its own record has doubts.", "ωB97M-V": -43.5, "PW6B95-D3(BJ)": -42.5, "PBE0-D3(BJ)": -38.9, "r²SCAN-D4": -40.0}, {"member": "SiF4 + GeH4 → SiHF3 + GeH3F", "ωB97M-V": 188.8, "PW6B95-D3(BJ)": 182.1, "PBE0-D3(BJ)": 184.4, "r²SCAN-D4": 184.3}, {"member": "TaF5 + GeH4 → TaHF4 + GeH3F", "ωB97M-V": 91.7, "PW6B95-D3(BJ)": 91.2, "PBE0-D3(BJ)": 94.9, "r²SCAN-D4": 94.8}, {"member": "TiF4 + GeH4 → TiHF3 + GeH3F", "ωB97M-V": 137.1, "PW6B95-D3(BJ)": 132.7, "PBE0-D3(BJ)": 135.6, "r²SCAN-D4": 133.9}, {"member": "WF6 + GeH4 → WHF5 + GeH3F", "ωB97M-V": 138.5, "PW6B95-D3(BJ)": 130.4, "PBE0-D3(BJ)": 136.5, "r²SCAN-D4": 136.0}, {"member": "WOF4 + GeH4 → WH(O)F3 + GeH3F", "ωB97M-V": 103.0, "PW6B95-D3(BJ)": 100.9, "PBE0-D3(BJ)": 105.0, "r²SCAN-D4": 106.7}], "agreement": {"margin": 4.0, "all methods": {"on_each_member's_sign": {"agree": 10, "disagree": 0}, "on_each_pair's_order": {"agree": 42, "disagree": 0, "too_close_to_tell": 3}}, "PW6B95-D3(BJ) against ωB97M-V": {"on_each_member's_sign": {"agree": 10, "disagree": 0}, "on_each_pair's_order": {"agree": 42, "disagree": 0, "too_close_to_tell": 3}, "mean_difference": -3.59, "mean_absolute_difference_as_percent_of_the_mean_size": 4.0, "mean_absolute_difference_in_changes_between_members_as_percent_of_their_mean_size": 4.6}, "PBE0-D3(BJ) against ωB97M-V": {"on_each_member's_sign": {"agree": 10, "disagree": 0}, "on_each_pair's_order": {"agree": 43, "disagree": 0, "too_close_to_tell": 2}, "mean_difference": -0.03, "mean_absolute_difference_as_percent_of_the_mean_size": 2.5, "mean_absolute_difference_in_changes_between_members_as_percent_of_their_mean_size": 4.1}, "r²SCAN-D4 against ωB97M-V": {"on_each_member's_sign": {"agree": 10, "disagree": 0}, "on_each_pair's_order": {"agree": 43, "disagree": 0, "too_close_to_tell": 2}, "mean_difference": -0.95, "mean_absolute_difference_as_percent_of_the_mean_size": 3.7, "mean_absolute_difference_in_changes_between_members_as_percent_of_their_mean_size": 5.8}}}]}